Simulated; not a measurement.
{"formula": "AgB2S4O16", "space_group": "P-1", "property": "Bader charges", "method": {"name": "r²SCAN, with Bader's analysis of the density", "program": "our DFT code", "known_error": "In our tests on over 100 crystals, our DFT code's and VASP's mean charges of an element differed by 0.01 e in the median, and by about 0.3 e at most, in perchlorates, where our DFT code's match a calculation with all the electrons."}, "notes": ["Sites are numbered by element in the order of the structure's list, and are given only where an element's atoms differ by 0.05 e or more.", "A Bader charge is not an oxidation state: in a salt it's usually smaller, and in an alloy it also counts how the atoms share the space.", "Our own script averages the atoms' charges, and gives any maximum of the density on a bond between two like atoms of a non-metal or metalloid to those atoms.", "The remaining notes are on the crystal's structure and ground state.", "r²SCAN can choose the wrong magnetic order, or give one to a crystal that really has none."], "caution": "The crystal's structure or ground state is in some doubt; see the notes after the results.", "values": {"mean_charges_e": {"Ag": 1.25, "B": 2.46, "S": 4.07, "O": -1.4}, "charges_of_unlike_sites_e": {"O1": -1.32, "O2": -1.3, "O3": -1.47, "O4": -1.48, "O5": -1.47, "O6": -1.34, "O7": -1.46, "O8": -1.38}, "mean_basin_volumes_Å3": {"Ag": 15.6, "B": 1.1, "S": 3.6, "O": 15.5}}, "structure": {"cell": {"a": 5.533, "b": 7.157, "c": 8.347, "alpha": 74.27, "beta": 69.74, "gamma": 85.89}, "sites": [["Ag", "1a", 0, 0, 0], ["B", "2i", 0.1031, 0.2705, 0.4766], ["S", "2i", 0.0865, 0.4361, 0.7351], ["S", "2i", 0.2686, 0.9943, 0.2981], ["O", "2i", 0.0804, 0.0784, 0.2137], ["O", "2i", 0.0769, 0.7063, 0.1082], ["O", "2i", 0.1152, 0.4334, 0.3237], ["O", "2i", 0.1668, 0.7965, 0.429], ["O", "2i", 0.2174, 0.3328, 0.5888], ["O", "2i", 0.2772, 0.5375, 0.7574], ["O", "2i", 0.2793, 0.1198, 0.4172], ["O", "2i", 0.478, 0.0326, 0.8117]], "relaxed_in": "r²SCAN", "starting_structure": "a guess, made by putting other elements into another crystal's structure, and relaxing or resizing it with learned potentials"}, "ground_state": {"method": "r²SCAN", "program": "our DFT code", "energy_above_hull_meV_per_atom": 0, "magnetic_order": "ferromagnetic", "kind_of_order_is_decided_in_this_method": false}, "notes_on_the_results": {"notes": ["The basins leave out 6% of the cell, where the density is under 0.001 electrons per bohr³.", "The remaining notes are on the crystal's structure and ground state.", "The magnetic order is undecided, since the lowest states are too close to rank with confidence.", "The gap depends on the order: in r²SCAN and on the same k-points, another state, with opposed spins and no net moment, has a gap that is 0.06 eV wider.", "Without a U, the gap in r²SCAN of a compound with moments on an open d shell can be several times too narrow."]}, "run_times": {"this_property": ["Our DFT code, r²SCAN single point with Bader charges (23 atoms, 168 k-points, spin-polarised): 58 s on 16 vCPUs (AMD EPYC)."]}}